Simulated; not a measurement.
{"title": "Diffusion of Pd through tetragonal W₂N, as an interstitial", "series": ["Guests in tetragonal W₂N, between the sites", "Pd in conducting nitrides, between the sites"], "method": "Plane-wave PAW DFT in our DFT code, in a neutral periodic cell of the ideal crystal, of fixed size, at 0 K, with no zero-point energy or spin–orbit coupling. The learned potential PET-MAD-S 1.6 proposed starting structures, and gives none of the values. r²SCAN relaxed them with quicker settings: a 2×2×2 k-mesh, a smearing of 0.2 eV, coarser grids, larger cores for a host's late metals, and plane waves that fade out around 390 eV. r²SCAN's energies are single points at those structures, on a 6×6×6 mesh (interpolated from a coarser one) with that cutoff at 510 eV and a search for lower electronic and magnetic states, and are extrapolated from a smearing of 0.1 eV to none. PBEsol, RPBE and optB86b-vdW gave single points on the coarse mesh, with spin only where r²SCAN has moments and with those structures stretched to each one's own lattice, and take r²SCAN's correction for the mesh.", "search": "Since a low form had been set aside, a wider search let a displaced atom go about 5.8 Å from the guest, in place of 4.7. That one is kept, and with the quicker settings its highest saddle lay 0.09 eV lower in r²SCAN. In it the potential found 27 forms and tried 110 paths between them. Over all the searches, r²SCAN made 49 relaxations, screened the saddles that could matter by single points, and made 25 climbing-image elastic bands, from bent starts. No saddle's vibrations were calculated. The search lets the guest push out a host atom that stays near, but adds no other defect to the ideal crystal. This is diffusion through the perfect lattice, while in a real film grain boundaries are often much faster.", "definitions": "The migration barrier is the highest saddle of the lowest path found on which the guest can travel without end, over the defect's lowest form. The highest saddle over the guest's own element is the solution energy plus the barrier. The guest comes from face-centred cubic Pd. A relaxation volume is by how much the defect would swell the crystal at a fixed shape (which the bulk modulus also assumes), and directions are on the conventional cell's three axes.", "known_errors": "Interstitials' barriers in compounds haven't been checked against measurements. In tests, a final mesh 1.6 times as dense moved 9 barriers by 0.01 eV on average (0.4% of their size, and 0.03 eV at most), and 21 vacancies' formation energies by 0.03 eV on average (1.4% of their size, and 0.13 eV at most). Cells of twice the size moved 14 barriers by 0.09 eV on average (3.0% of their size, and 0.39 eV at most), and 12 vacancies' formation energies by 0.07 eV on average (2.3% of their size, and 0.29 eV at most). VASP in our DFT code's place moved 7 barriers by 0.01 eV on average (0.3% of their size, and 0.02 eV at most), and 4 vacancies' formation energies by 0.01 eV on average (0.3% of their size, and 0.02 eV at most). The search can miss a lower path or form. Of 53 routes that a test searched again, twice as hard and with other potentials, 4 ended with a saddle or a resting form over 0.1 eV lower, and 2 with one that much higher, by up to 23% of the barrier. ", "doubts": ["Some of these results are doubtful; see the notes after them."], "host": {"name": "tetragonal W₂N", "structure": "β-Mo₂N type, which is rock salt with ordered vacancies on half the nitrogen sites", "space_group": "I4_1/amd (141)", "r²SCAN lattice constants, Å": [4.288, 4.288, 7.86], "r²SCAN bulk modulus, GPa": 364, "supercell": "96 sites, at least 11.63 Å from their images", "formation energy, eV per atom": {"r²SCAN": -0.11, "PBEsol": -0.22, "RPBE": 0.06, "optB86b-vdW": -0.2}, "r²SCAN mean Bader charges, e": {"W": 0.84, "N": -1.68}}, "values": {"migration barrier, eV": {"r²SCAN": 2.15, "PBEsol": 2.53, "RPBE": 2.08, "optB86b-vdW": 2.37}, "solution energy, eV": {"r²SCAN": 5.63, "PBEsol": 5.24, "RPBE": 5.06, "optB86b-vdW": 5.14}, "highest saddle over the guest's own element, eV": {"r²SCAN": 7.78, "PBEsol": 7.77, "RPBE": 7.14, "optB86b-vdW": 7.51}, "directions": "That barrier is for travel within the (0 0 1) plane or any equivalent.", "migration barrier in all three dimensions, eV": {"r²SCAN": 2.29, "PBEsol": 2.7, "RPBE": 2.36, "optB86b-vdW": 2.58}, "agreement": "r²SCAN, PBEsol, RPBE and optB86b-vdW put the migration barrier from 2.08 to 2.53 eV, a spread of 21% of r²SCAN's value."}, "rates": {"about": "Each is log₁₀ of a rate in s⁻¹, as ν exp(−E/kT) with that functional's energy. ν is 3.6 THz, the frequency in a sine-shaped well of the limiting hop's r²SCAN height, length and mass. That leaves out the entropy and the number of equivalent hops, which can add two or more decades, and an error of 0.1 eV is 0.75 decades at 400 °C.", "one interstitial's passages over the highest saddle": {"100 °C": {"r²SCAN": -16.5, "PBEsol": -21.6, "RPBE": -15.5, "optB86b-vdW": -19.4}, "400 °C": {"r²SCAN": -3.6, "PBEsol": -6.4, "RPBE": -3.0, "optB86b-vdW": -5.2}, "800 °C": {"r²SCAN": 2.4, "PBEsol": 0.7, "RPBE": 2.8, "optB86b-vdW": 1.4}}}, "the lowest form, in r²SCAN": {"form": "The guest lies off the sites, 1.83 Å from the nearest.", "guest's nearest atoms' distances, Å": {"W": [2.33, 2.33, 2.4, 2.4, 2.54, 2.54], "N": [2.81, 2.84, 2.84, 2.99, 2.99, 2.99, 2.99]}, "guest's Bader charge, e": -0.89, "guest's Bader volume, Å³": 14.7, "guest's moment, μB": 0.0, "relaxation volume, Å³": 22.9, "atoms around the guest (x y z from it, Å)": "W -0.17 -0.42 2.29; W -0.42 -0.17 -2.29; W -0.14 2.39 0.07; W 2.39 -0.14 -0.07; W -2.53 -0.14 -0.16; W -0.14 -2.53 0.16; N 1.99 1.99 0.00; N -0.15 1.96 -2.05; N 1.96 -0.15 2.05; N 2.00 -2.23 -0.03; N -2.23 2.00 0.03; N -0.14 -2.25 -1.97; N -2.25 -0.14 1.97; N -2.24 -2.24 0.00"}, "the highest saddle, in r²SCAN": {"on a hop in which": "the guest moves 2.68 Å", "guest's nearest atoms' distances, Å": {"W": [2.25, 2.32, 2.44, 2.47], "N": [2.45]}, "guest's Bader charge, e": -0.72, "guest's Bader volume, Å³": 15.1, "guest's moment, μB": 0.0, "relaxation volume, Å³": 28.8, "atoms around the guest (x y z from it, Å)": "W -0.98 -1.56 -1.29; W -0.90 1.72 1.27; W 1.91 -0.87 1.25; N 1.68 1.29 1.23; W 1.89 1.32 -0.89; W -0.72 1.19 -2.66; W -0.60 -0.80 2.90; W -2.74 -0.85 1.23; N -2.88 -0.88 -0.87; W -0.58 -3.02 0.98; W -2.76 1.26 -1.10; N -2.85 1.32 0.97; N -0.48 -0.85 -3.15; W 1.56 -1.03 -2.78; W 1.52 -2.96 -0.97; N -0.48 1.30 3.21"}, "path": {"about": "Energies here are r²SCAN's with the quicker settings, over form A, which is the lowest with the final ones. These hops can be repeated without end, and each round advances the guest by 3.03 Å along [1 -1 0] on average.", "forms": {"A": {"energy, eV": 0.0, "form": "The guest lies off the sites, 1.83 Å from the nearest."}, "B": {"energy, eV": 0.94, "form": "The guest lies off the sites, 1.73 Å from the nearest. Empty or shared sites: W (1.7 Å from the guest), N (2.7 Å from the guest). An atom of W (2.4 Å from the guest) lies off the sites, 1.95 Å from an atom of N. An atom of N (2.7 Å from the guest) lies off the sites, 1.89 Å from an atom of W."}, "C": {"energy, eV": 0.12, "form": "The guest lies off the sites, 1.83 Å from the nearest. Empty or shared site: N (2.7 Å from the guest). An atom of N (4.8 Å from the guest) lies off the sites, 2.03 Å from an atom of W."}, "D": {"energy, eV": 0.4, "form": "The guest lies off the sites, 1.83 Å from the nearest. Empty or shared site: N (2.7 Å from the guest). An atom of N (2.9 Å from the guest) lies off the sites, 2.0 Å from an atom of W."}, "E": {"energy, eV": 0.55, "form": "The guest is on a site of N, 0.48 Å from its centre. An atom of N (3.1 Å from the guest) lies off the sites, 2.06 Å from an atom of W."}}, "hops": [{"from": "A", "to": "B", "in which": "an atom of N moves 1.4 Å", "top, eV": 1.32}, {"from": "B", "to": "C", "in which": "an atom of N moves 2.11 Å", "top, eV": 1.79}, {"from": "C", "to": "D", "in which": "the guest moves 2.68 Å", "top, eV": 2.17}, {"from": "D", "to": "E", "in which": "the guest moves 2.32 Å", "top, eV": 2.12}, {"from": "E", "to": "E", "in which": "the guest moves 0.85 Å", "top, eV": 0.84}, {"from": "E", "to": "D", "in which": "the guest moves 2.32 Å", "top, eV": 2.12}, {"from": "D", "to": "C", "in which": "the guest moves 2.68 Å", "top, eV": 2.17}, {"from": "C", "to": "B", "in which": "an atom of N moves 2.11 Å", "top, eV": 1.79}, {"from": "B", "to": "A", "in which": "an atom of N moves 1.4 Å", "top, eV": 1.32}, {"from": "A", "to": "A", "in which": "an atom of W moves 0.56 Å", "top, eV": 0.08}]}, "notes_on_the_results": {"doubts": ["In r²SCAN this ideal crystal would gain by forming vacancies at any chemical potentials, so a real one probably differs from it, and nothing is given for an equilibrium.", "With the quicker settings r²SCAN also found a structure 0.46 eV under the lowest interstitial, in which the defect has come apart or disordered the host. It isn't counted."]}, "run_times": ["r²SCAN relaxation of the perfect supercell, in our DFT code (96 atoms): 58 s on 16 vCPUs (AMD EPYC).", "r²SCAN single points at the full cutoff, on the fine mesh with a search for lower electronic states, and on the coarse mesh, in our DFT code, 5 runs (96 to 97 atoms): 834 to 2,360 s each on 16 vCPUs (AMD EPYC, Intel Xeon).", "single points in PBEsol, RPBE, optB86b-vdW, in our DFT code, 2 runs (96 to 97 atoms): 110 to 737 s each on 8 vCPUs (AMD EPYC, AMD EPYC 9755).", "relaxations of a reference crystal or molecule in each functional, in our DFT code, 8 runs (1 to 6 atoms): 8 to 37 s each on 8 vCPUs (AMD EPYC, Intel Xeon).", "a search for forms and paths with the learned potential PET-MAD-S 1.6, which only proposes structures, 2 runs (97 atoms): 1,867 to 3,639 s each on 8 vCPUs (AMD EPYC).", "a stretch of the search for the lowest path, which is many r²SCAN relaxations and elastic bands, in our DFT code, 7 runs (97 atoms): 1,747 to 3,329 s each on 16 vCPUs (Intel Xeon)."]}